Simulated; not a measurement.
{"material": "Fm-3m NbN(100) on I-4 ZnIn₂Te₄(100)", "family": "metals on semiconductors and insulators", "design": {"substrate": "ZnIn2Te4", "film": "NbN", "fit": 1}, "method": "One abrupt interface between two stoichiometric slabs in vacuum, at 0 K, with the film strained to the substrate. Indices are on the axes of each space group's standard setting. Each crystal was relaxed beforehand in r²SCAN+rVV10 in VASP. The learned potential PET-MAD ranked its faces and endings, and with D3 chose the arrangement, and but for magnetic metals and some other magnets set the film's thinning and inner displacements and each slab's far face, which DFT holds as they are. r²SCAN+rVV10 in our DFT code (PAW, 480 eV, dipole correction) relaxed up to 6 Å on each side of the interface, and the same atoms of each slab alone, for up to three pairs of endings. The values are those of the pair with the highest work of separation less the cost of its two cuts, which is the potential's less what the bare slabs gain in DFT. Band edges are those of the unstrained bulk crystals in HSE06, plus any spin–orbit shift from r²SCAN in VASP, lined up by the atoms' potentials in each slab's middle, and followed to the interface along any field there.", "check_against_measurements": {"summary": "The barriers were compared with published measurements on 249 pairs, whatever face was measured and with a pair's two barriers related by its measured gap, and were 0.45 eV off for electrons and 0.53 for holes (root mean square), with the largest misses on wide gaps. Their differences between two substrates under one metal beat predicting none, though for electrons only narrowly without the gaps of over 5 eV, but those between two metals on one substrate didn't: they were 0.44 eV off against 0.38, though 70% of those measured at 0.2 eV or more had the right sign. The works were compared with those of 62 pairs, mostly from liquid drops on ceramics or glass and then raised by 28% (the median by which the solid metals' calculated surface energies exceed their liquids' measured surface tensions), and were 0.76 J/m² too high on average, most of all on nitrides, SiC and diamond, and their differences were worse than predicting none (1.04 against 0.54 J/m²). The dipole is unchecked. Where two metals' barriers were calculated to differ by 0.65 eV or more, the measured difference was typically a third of that, so a ranking of metals is the calculation's, and may not hold in real contacts. The 25 electron barriers that were calculated at 0.6 eV or less, with 1.5 eV or more for holes, were 0.5 eV too low on average. About a fifth of the library was added after this comparison: most of its magnets, ordered alloys and semimetals, every crystal of over 24 atoms, and those with Pr, Nd or a noble gas. Eleven electron barriers with those metals, seven of them Cr's, were then 0.77 eV off, or 0.43 without Cr on BN, which was 2.2 eV too low. Three more were stopped unfinished.", "properties": {"electron barrier": {"bar": "missed, with an error in a change of substrate of 0.63 eV, against a bar of 0.40 and 1.31 for predicting no change", "least_change_taken_as_resolved": "0.65 eV"}, "hole barrier": {"bar": "missed, with an error in a change of substrate of 0.80 eV, against a bar of 0.40 and 1.71 for predicting no change", "least_change_taken_as_resolved": "0.8 eV"}}, "failed": {"a barrier's change between two metals on one substrate": "an error of 0.44 eV, against a bar of 0.40 and 0.38 for predicting no change", "work of separation": "an error in a change of 1.04 J/m², against a bar of 0.45 and 0.54 for predicting no change"}}, "known_limit": "Against measurements of liquid metals on crystals with a gap, this method's works of separation did worse than predicting no change. They are those of ideal, clean faces, and can be many times the measured ones, above all on diamond, SiC and nitrides. Our DFT code often warns that a k-mesh, which is shifted off Γ, lacks the crystal's symmetry. For 107 bulk crystals with that warning, the HSE06 gaps were within 0.1 eV of VASP's. Its effect on the slabs is untested.", "warnings": ["Nothing tests how far the two crystals would react in time, or whether this interface could be grown. Other faces, endings or oxygen contents can give very different values."], "caution": "Some of these results are doubtful; see the notes after them.", "substrate": {"formula": "ZnIn2Te4", "space_group": "I-4", "lattice_lengths_A": [6.153, 6.153, 12.383], "face": "(100)", "cells_in_the_ending": 1, "outer_planes_before_relaxing": "Te₂, ZnIn₂ at 1.8 Å (the cut goes through a plane of Te₃, and leaves it partly filled, with Te₂)", "on_the_relaxed_bare_face": "each element's outermost atom lies at a depth of 0.0 Å for Te, 1.5 Å for In and 2.1 Å for Zn", "hse06_gap_eV": 1.45, "r2scan_rvv10_gap_without_spin_orbit_coupling_eV": 1.36, "spin_orbit_coupling_included": true, "bare_ionisation_energy_eV": 5.77, "bare_electron_affinity_eV": 4.32}, "film": {"formula": "NbN", "space_group": "Fm-3m", "lattice_lengths_A": [4.404, 4.404, 4.404], "face": "(100)", "cells_in_the_ending": 1, "outer_planes_before_relaxing": "NbN, NbN at 2.2 Å", "on_the_relaxed_bare_face": "each element's outermost atom lies at a depth of 0.0 Å for N and 0.3 Å for Nb", "note": "The lattice lengths are the unstrained crystal's, and the bare levels the strained film's.", "bare_work_function_eV": 3.11}, "fit": "8 cells of NbN(100) on 1 of ZnIn₂Te₄(100), with [011] along [010], in 76.2 Å² and 152 atoms; the film is strained by −0.6% and −1.2% in the plane and +0.6% along its normal", "values": {"electron_barrier_eV": 1.09, "hole_barrier_eV": 0.36, "work_of_separation_J_per_m2": 0.69, "shortest_distance_across_A": 2.82, "interface_dipole_eV": -2.3}, "standard_errors": {}, "definitions": {"electron_barrier_eV": "The substrate's conduction edge less the Fermi level.", "hole_barrier_eV": "The Fermi level less the substrate's valence edge.", "work_of_separation_J_per_m2": "The energy to part the interface into two relaxed slabs, with the film still strained.", "shortest_distance_across_A": "The shortest distance between an atom of the substrate and one of the film.", "interface_dipole_eV": "How far joining raises the film's levels against the substrate's, from where a common vacuum level puts them."}, "search": ["the learned potential PET-MAD, with D3's dispersion, relaxed 32 placings, and has a work of separation of 0.62 J/m² for this one", "ZnIn₂Te₄ ends, before relaxing and in one cell of its face, in Te₂, ZnIn₂ at 1.8 Å (the cut goes through a plane of Te₃, and leaves it partly filled, with Te₂)", "NbN ends, before relaxing and in one cell of its face, in NbN, NbN at 2.2 Å"], "other_endings": [], "bonding": "shortest distance across 2.82 Å (Nb–Te, the film's atom first); contacts within 1.17 times their covalent radii and 0.7 Å of both atoms' shortest: Nb–Te 2.6 per nm² at 2.82–2.90 Å, Nb–In 1.3 per nm² at 3.47 Å", "structure": {"cell_A": [[6.153, 0.0, 0.0], [0.0, 12.383, 0.0], [0.0, 0.0, 51.84]], "symbols": "Te Te Zn In In Te Te Te Te Zn In In Te Te Te Te Zn In In Te Te Te Te Zn In In Te Te Te Te Zn In In Te Te Te Te Zn In In Te Te Te Te Zn In In Te Te Te Te Zn In In Te Te Nb N Nb N Nb N Nb N Nb N Nb N Nb N Nb N Nb N Nb N Nb N Nb N Nb N Nb N Nb N Nb N Nb N Nb N Nb N Nb N Nb N Nb N Nb N Nb N Nb N Nb N Nb N Nb N Nb N Nb N Nb N Nb N Nb N Nb N Nb N Nb N Nb N Nb N Nb N Nb N Nb N Nb N Nb N Nb N Nb N Nb N Nb N Nb N", "substrate_atoms": 56, "positions_from_the_learned_potential_A": [[4.68, 10.9, 6.58], [1.63, 7.57, 6.65], [2.68, 6.66, 8.74], [3.5, 11.87, 8.79], [0.04, 9.18, 8.15], [1.45, 4.57, 9.73], [4.84, 1.67, 9.86], [4.49, 7.92, 10.09], [1.48, 10.67, 10.19], [0.0, 0.03, 11.52], [6.14, 6.19, 11.52], [3.06, 3.11, 11.52], [4.52, 10.75, 12.82], [1.77, 7.83, 12.96], [1.31, 1.64, 13.14], [4.71, 4.55, 13.28], [3.08, 6.19, 14.59], [3.08, 12.38, 14.59], [6.15, 9.29, 14.59], [1.45, 4.55, 15.9], [4.84, 1.64, 16.04], [4.39, 7.83, 16.22], [1.63, 10.75, 16.36], [6.15, 12.38, 17.67], [6.15, 6.19, 17.67], [3.08, 3.1, 17.67], [4.52, 10.75, 18.98], [1.77, 7.83, 19.11], [1.31, 1.64, 19.3], [4.71, 4.55, 19.43], [3.08, 6.19, 20.74], [3.08, 12.38, 20.74], [6.15, 9.29, 20.74], [1.45, 4.55, 22.05], [4.84, 1.64, 22.19], [4.39, 7.83, 22.37], [1.63, 10.75, 22.51], [6.15, 12.38, 23.82], [6.15, 6.19, 23.82], [3.08, 3.1, 23.82], [4.52, 10.75, 25.13], [1.77, 7.83, 25.27], [1.31, 1.64, 25.45], [4.71, 4.55, 25.59], [3.11, 6.23, 26.99], [3.01, 12.3, 26.85], [6.08, 9.18, 26.88], [1.29, 4.88, 28.34], [4.68, 1.76, 28.12], [4.49, 7.81, 28.65], [1.58, 10.65, 28.64], [0.2, 0.31, 29.37], [0.58, 6.82, 30.54], [2.91, 3.22, 29.81], [1.72, 1.15, 31.28], [4.61, 4.76, 31.33], [2.75, 8.9, 44.98], [1.21, 10.44, 45.26], [1.2, 10.45, 43.05], [2.74, 8.9, 42.85], [2.74, 8.9, 40.68], [1.2, 10.45, 40.68], [1.18, 10.66, 38.58], [2.54, 8.95, 38.38], [2.57, 8.94, 36.1], [1.17, 10.64, 36.31], [1.1, 10.54, 34.17], [2.66, 9.03, 33.86], [2.75, 5.8, 44.98], [1.21, 7.35, 45.26], [1.2, 7.35, 43.05], [2.74, 5.8, 42.85], [2.74, 5.8, 40.68], [1.2, 7.35, 40.68], [1.01, 7.4, 38.57], [2.71, 6.03, 38.41], [2.74, 5.96, 36.13], [1.04, 7.38, 36.29], [1.11, 7.5, 34.1], [2.62, 5.93, 33.97], [2.75, 2.7, 44.98], [1.21, 4.25, 45.26], [1.2, 4.25, 43.05], [2.74, 2.71, 42.85], [2.74, 2.71, 40.68], [1.2, 4.25, 40.68], [1.18, 4.48, 38.58], [2.54, 2.75, 38.42], [2.57, 2.75, 36.14], [1.18, 4.44, 36.32], [1.09, 4.36, 34.18], [2.68, 2.86, 33.97], [2.75, 11.99, 44.98], [1.21, 1.16, 45.26], [1.2, 1.16, 43.05], [2.74, 11.99, 42.85], [2.74, 11.99, 40.68], [1.2, 1.16, 40.68], [1.0, 1.21, 38.58], [2.71, 12.21, 38.42], [2.71, 12.19, 36.15], [1.03, 1.2, 36.35], [1.14, 1.31, 34.11], [2.66, 12.07, 33.99], [5.83, 8.9, 44.98], [4.29, 10.44, 45.26], [4.28, 10.45, 43.05], [5.82, 8.9, 42.85], [5.82, 8.9, 40.68], [4.28, 10.45, 40.68], [4.08, 10.49, 38.57], [5.79, 9.11, 38.38], [5.8, 9.07, 36.1], [4.11, 10.49, 36.31], [4.2, 10.54, 34.17], [5.72, 9.02, 33.85], [5.83, 5.8, 44.98], [4.29, 7.35, 45.26], [4.28, 7.35, 43.05], [5.82, 5.8, 42.85], [5.82, 5.8, 40.68], [4.28, 7.35, 40.68], [4.25, 7.58, 38.58], [5.62, 5.86, 38.41], [5.64, 5.84, 36.15], [4.25, 7.54, 36.31], [4.17, 7.48, 34.16], [5.76, 5.96, 34.0], [5.83, 2.7, 44.98], [4.29, 4.25, 45.26], [4.28, 4.25, 43.05], [5.82, 2.71, 42.85], [5.82, 2.71, 40.68], [4.28, 4.25, 40.68], [4.07, 4.31, 38.58], [5.79, 2.93, 38.42], [5.79, 2.88, 36.14], [4.11, 4.28, 36.36], [4.23, 4.41, 34.1], [5.72, 2.8, 33.98], [5.83, 11.99, 44.98], [4.29, 1.16, 45.26], [4.28, 1.16, 43.05], [5.82, 11.99, 42.85], [5.82, 11.99, 40.68], [4.28, 1.16, 40.68], [4.26, 1.37, 38.58], [5.62, 12.03, 38.4], [5.65, 12.05, 36.12], [4.25, 1.35, 36.32], [4.17, 1.25, 34.17], [5.73, 12.11, 33.92]], "relaxed_positions_A": [[4.68, 10.9, 6.58], [1.63, 7.57, 6.65], [2.68, 6.66, 8.74], [3.5, 11.87, 8.79], [0.04, 9.18, 8.15], [1.45, 4.57, 9.73], [4.84, 1.67, 9.86], [4.49, 7.92, 10.09], [1.48, 10.67, 10.19], [0.0, 0.03, 11.52], [6.14, 6.19, 11.52], [3.06, 3.11, 11.52], [4.52, 10.75, 12.82], [1.77, 7.83, 12.96], [1.31, 1.64, 13.14], [4.71, 4.55, 13.28], [3.08, 6.19, 14.59], [3.08, 12.38, 14.59], [6.15, 9.29, 14.59], [1.45, 4.55, 15.9], [4.84, 1.64, 16.04], [4.39, 7.83, 16.22], [1.63, 10.75, 16.36], [6.15, 12.38, 17.67], [6.15, 6.19, 17.67], [3.08, 3.1, 17.67], [4.52, 10.75, 18.98], [1.77, 7.83, 19.11], [1.31, 1.64, 19.3], [4.71, 4.55, 19.43], [3.08, 6.19, 20.74], [3.08, 12.38, 20.74], [6.15, 9.29, 20.74], [1.45, 4.55, 22.05], [4.84, 1.64, 22.19], [4.39, 7.83, 22.37], [1.63, 10.75, 22.51], [6.15, 12.38, 23.82], [6.15, 6.19, 23.82], [3.08, 3.1, 23.82], [4.52, 10.75, 25.13], [1.77, 7.83, 25.27], [1.31, 1.64, 25.45], [4.71, 4.55, 25.59], [3.12, 6.24, 27.0], [3.02, 12.3, 26.85], [6.06, 9.17, 26.88], [1.24, 4.92, 28.33], [4.68, 1.76, 28.14], [4.51, 7.8, 28.7], [1.57, 10.63, 28.63], [0.19, 0.29, 29.37], [0.61, 6.76, 30.61], [2.88, 3.24, 29.76], [1.77, 1.13, 31.23], [4.46, 4.9, 31.28], [2.59, 8.88, 44.84], [1.06, 10.43, 45.12], [1.05, 10.44, 42.91], [2.59, 8.89, 42.71], [2.59, 8.89, 40.54], [1.05, 10.43, 40.54], [1.2, 10.42, 38.4], [2.6, 8.75, 38.28], [2.45, 8.87, 36.04], [1.04, 10.55, 36.16], [1.08, 10.41, 34.08], [2.62, 8.88, 33.73], [2.59, 5.79, 44.84], [1.06, 7.34, 45.12], [1.05, 7.34, 42.91], [2.59, 5.79, 42.71], [2.59, 5.79, 40.54], [1.05, 7.34, 40.54], [0.91, 7.36, 38.4], [2.57, 5.95, 38.37], [2.72, 5.77, 36.17], [1.05, 7.2, 36.17], [1.04, 7.42, 34.0], [2.58, 5.78, 34.02], [2.59, 2.69, 44.84], [1.06, 4.24, 45.12], [1.05, 4.24, 42.91], [2.59, 2.7, 42.71], [2.59, 2.7, 40.54], [1.05, 4.24, 40.54], [1.2, 4.22, 38.39], [2.61, 2.54, 38.37], [2.47, 2.72, 36.15], [1.03, 4.39, 36.2], [1.02, 4.19, 34.12], [2.6, 2.68, 33.97], [2.59, 11.98, 44.84], [1.06, 1.15, 45.12], [1.05, 1.15, 42.91], [2.59, 11.98, 42.71], [2.59, 11.98, 40.54], [1.05, 1.15, 40.54], [0.89, 1.15, 38.39], [2.58, 12.12, 38.38], [2.74, 11.97, 36.18], [1.08, 1.03, 36.19], [0.97, 1.2, 34.02], [2.58, 11.95, 33.97], [5.67, 8.88, 44.84], [4.13, 10.43, 45.12], [4.13, 10.44, 42.91], [5.66, 8.89, 42.71], [5.66, 8.89, 40.54], [4.12, 10.43, 40.54], [3.99, 10.42, 38.37], [5.67, 9.03, 38.27], [5.78, 8.86, 36.02], [4.15, 10.3, 36.13], [4.15, 10.37, 34.07], [5.66, 8.9, 33.7], [5.67, 5.79, 44.84], [4.13, 7.34, 45.12], [4.13, 7.34, 42.91], [5.66, 5.79, 42.71], [5.66, 5.79, 40.54], [4.12, 7.34, 40.54], [4.28, 7.35, 38.39], [5.68, 5.66, 38.36], [5.51, 5.78, 36.14], [4.1, 7.47, 36.17], [4.15, 7.32, 34.07], [5.71, 5.81, 33.96], [5.67, 2.69, 44.84], [4.13, 4.24, 45.12], [4.13, 4.24, 42.91], [5.66, 2.7, 42.71], [5.66, 2.7, 40.54], [4.12, 4.24, 40.54], [3.97, 4.26, 38.36], [5.66, 2.83, 38.32], [5.79, 2.7, 36.06], [4.13, 4.09, 36.21], [4.19, 4.23, 34.01], [5.61, 2.66, 33.8], [5.67, 11.98, 44.84], [4.13, 1.15, 45.12], [4.13, 1.15, 42.91], [5.66, 11.98, 42.71], [5.66, 11.98, 40.54], [4.12, 1.15, 40.54], [4.29, 1.14, 38.41], [5.68, 11.83, 38.31], [5.56, 12.01, 36.06], [4.12, 1.29, 36.2], [4.12, 1.06, 34.1], [5.67, 11.93, 33.79]], "largest_force_eV_per_A": 0.064}, "notes_on_the_results": {"warnings": ["ZnIn₂Te₄'s bare levels, and so the dipole, are those of its partly filled plane, and may be far from a real surface's. So may the line-up, where the crystals hardly bond."]}, "run_times": ["structure search with the learned potential PET-MAD and D3 (152 atoms): 268 s on 16 vCPUs (AMD EPYC).", "r²SCAN+rVV10 potentials and edges of a bulk crystal in our DFT code (7 atoms): 10 s on 16 vCPUs (AMD EPYC).", "HSE06 band edges of a bulk crystal in our DFT code (7 atoms): 14 s on 16 vCPUs (AMD EPYC).", "r²SCAN+rVV10 relaxation of a slab in our DFT code, 4 runs (56 to 152 atoms): 96 to 3,861 s each on 16 vCPUs (AMD EPYC, Intel Xeon).", "r²SCAN+rVV10 single point of a slab in our DFT code (152 atoms): 728 s on 60 vCPUs (Intel Xeon).", "r²SCAN+rVV10 single point of a slab in our DFT code, 2 runs (56 to 96 atoms): 145 to 167 s each on 16 vCPUs (AMD EPYC, Intel Xeon)."]}